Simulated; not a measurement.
{"material": "Fm-3m VN(100) on Pnnm In₄Se₃(010)", "family": "metals on semiconductors and insulators", "design": {"substrate": "In4Se3", "film": "VN", "fit": 1}, "method": "One abrupt interface between two stoichiometric slabs in vacuum, at 0 K, with the film strained to the substrate. Indices are on the axes of each space group's standard setting. Each crystal was relaxed beforehand in r²SCAN+rVV10 in VASP. The learned potential PET-MAD ranked its faces and endings, and with D3 chose the arrangement, and but for magnetic metals and some other magnets set the film's thinning and inner displacements and each slab's far face, which DFT holds as they are. r²SCAN+rVV10 in our DFT code (PAW, 480 eV, dipole correction) relaxed up to 6 Å on each side of the interface, and the same atoms of each slab alone, for up to three pairs of endings. The values are those of the pair with the highest work of separation less the cost of its two cuts, which is the potential's less what the bare slabs gain in DFT. Band edges are those of the unstrained bulk crystals in HSE06, plus any spin–orbit shift from r²SCAN in VASP, lined up by the atoms' potentials in each slab's middle, and followed to the interface along any field there.", "check_against_measurements": {"summary": "The barriers were compared with published measurements on 249 pairs, whatever face was measured and with a pair's two barriers related by its measured gap, and were 0.45 eV off for electrons and 0.53 for holes (root mean square), with the largest misses on wide gaps. Their differences between two substrates under one metal beat predicting none, though for electrons only narrowly without the gaps of over 5 eV, but those between two metals on one substrate didn't: they were 0.44 eV off against 0.38, though 70% of those measured at 0.2 eV or more had the right sign. The works were compared with those of 62 pairs, mostly from liquid drops on ceramics or glass and then raised by 28% (the median by which the solid metals' calculated surface energies exceed their liquids' measured surface tensions), and were 0.76 J/m² too high on average, most of all on nitrides, SiC and diamond, and their differences were worse than predicting none (1.04 against 0.54 J/m²). The dipole is unchecked. Where two metals' barriers were calculated to differ by 0.65 eV or more, the measured difference was typically a third of that, so a ranking of metals is the calculation's, and may not hold in real contacts. The 25 electron barriers that were calculated at 0.6 eV or less, with 1.5 eV or more for holes, were 0.5 eV too low on average. About a fifth of the library was added after this comparison: most of its magnets, ordered alloys and semimetals, every crystal of over 24 atoms, and those with Pr, Nd or a noble gas. Eleven electron barriers with those metals, seven of them Cr's, were then 0.77 eV off, or 0.43 without Cr on BN, which was 2.2 eV too low. Three more were stopped unfinished.", "properties": {"electron barrier": {"bar": "missed, with an error in a change of substrate of 0.63 eV, against a bar of 0.40 and 1.31 for predicting no change", "least_change_taken_as_resolved": "0.65 eV"}, "hole barrier": {"bar": "missed, with an error in a change of substrate of 0.80 eV, against a bar of 0.40 and 1.71 for predicting no change", "least_change_taken_as_resolved": "0.8 eV"}}, "failed": {"a barrier's change between two metals on one substrate": "an error of 0.44 eV, against a bar of 0.40 and 0.38 for predicting no change", "work of separation": "an error in a change of 1.04 J/m², against a bar of 0.45 and 0.54 for predicting no change"}}, "known_limit": "Against measurements of liquid metals on crystals with a gap, this method's works of separation did worse than predicting no change. They are those of ideal, clean faces, and can be many times the measured ones, above all on diamond, SiC and nitrides.", "warnings": ["VN is taken to have no magnetic order, and so has no spin here, whether or not r²SCAN would give it a moment.", "Only those faces of In₄Se₃ that have small cells were tried, so it may have one of lower energy.", "Nothing tests how far the two crystals would react in time, or whether this interface could be grown. Other faces, endings or oxygen contents can give very different values."], "substrate": {"formula": "In4Se3", "space_group": "Pnnm", "lattice_lengths_A": [12.372, 15.444, 4.085], "face": "(010)", "cells_in_the_ending": 1, "outer_planes_before_relaxing": "InSe, In at 1.7 Å, Se at 2.6 Å", "on_the_relaxed_bare_face": "each element's outermost atom lies at a depth of 0.0 Å for Se and 0.4 Å for In", "hse06_gap_eV": 0.62, "r2scan_rvv10_gap_without_spin_orbit_coupling_eV": 0.45, "spin_orbit_coupling_included": true, "bare_ionisation_energy_eV": 4.86, "bare_electron_affinity_eV": 4.23}, "film": {"formula": "VN", "space_group": "Fm-3m", "lattice_lengths_A": [4.099, 4.099, 4.099], "face": "(100)", "cells_in_the_ending": 1, "outer_planes_before_relaxing": "VN, VN at 2.0 Å", "on_the_relaxed_bare_face": "each element's outermost atom lies at a depth of 0.0 Å for N and 0.3 Å for V", "note": "The lattice lengths are the unstrained crystal's, and the bare levels the strained film's.", "bare_work_function_eV": 3.72}, "fit": "6 cells of VN(100) on 1 of In₄Se₃(010), with [001] along [001], in 50.5 Å² and 114 atoms; the film is strained by +0.6% and −0.4% in the plane and +0.2% along its normal", "values": {"electron_barrier_eV": 0.17, "hole_barrier_eV": 0.45, "work_of_separation_J_per_m2": 0.45, "shortest_distance_across_A": 2.55, "interface_dipole_eV": -0.68}, "standard_errors": {}, "definitions": {"electron_barrier_eV": "The substrate's conduction edge less the Fermi level.", "hole_barrier_eV": "The Fermi level less the substrate's valence edge.", "work_of_separation_J_per_m2": "The energy to part the interface into two relaxed slabs, with the film still strained.", "shortest_distance_across_A": "The shortest distance between an atom of the substrate and one of the film.", "interface_dipole_eV": "How far joining raises the film's levels against the substrate's, from where a common vacuum level puts them."}, "search": ["the learned potential PET-MAD, with D3's dispersion, relaxed 32 placings, and has a work of separation of 0.53 J/m² for this one", "In₄Se₃ ends, before relaxing and in one cell of its face, in InSe, In at 1.7 Å, Se at 2.6 Å", "VN ends, before relaxing and in one cell of its face, in VN, VN at 2.0 Å"], "other_endings": [], "bonding": "shortest distance across 2.55 Å (N–In, the film's atom first); contacts within 1.17 times their covalent radii and 0.7 Å of both atoms' shortest: V–Se 2.0 per nm² at 2.69 Å, V–In 2.0 per nm² at 3.01 Å", "structure": {"cell_A": [[4.085, 0.0, 0.0], [0.0, 12.372, 0.0], [0.0, 0.0, 51.2]], "symbols": "In Se In Se In In Se Se In In Se In Se In In Se In Se In In Se Se In In Se In Se In In Se In Se In In Se Se In In Se In Se In V N V N V N V N V N V N V N V N V N V N V N V N V N V N V N V N V N V N V N V N V N V N V N V N V N V N V N V N V N V N V N V N V N V N V N V N", "substrate_atoms": 42, "positions_from_the_learned_potential_A": [[4.08, 11.02, 6.88], [4.08, 8.15, 6.52], [2.04, 7.89, 8.15], [2.04, 10.44, 9.19], [2.05, 6.51, 10.56], [4.08, 10.43, 11.02], [2.05, 1.74, 11.04], [0.01, 7.88, 11.81], [2.04, 4.15, 12.09], [0.01, 0.52, 12.34], [0.0, 4.32, 13.85], [2.04, 7.49, 14.2], [2.04, 10.44, 14.21], [0.0, 1.78, 14.81], [0.0, 10.59, 15.88], [2.04, 1.93, 16.48], [2.04, 4.88, 16.49], [0.0, 8.05, 16.84], [0.0, 12.06, 18.23], [2.04, 8.18, 18.6], [0.0, 4.46, 18.87], [2.04, 10.65, 19.54], [0.0, 1.99, 19.81], [2.04, 5.87, 20.18], [2.04, 1.87, 21.57], [0.0, 11.07, 21.92], [0.0, 8.11, 21.93], [2.04, 4.41, 22.53], [2.04, 7.97, 23.6], [0.0, 4.26, 24.2], [0.0, 1.3, 24.21], [2.04, 10.51, 24.57], [2.04, 6.73, 26.09], [4.08, 10.31, 26.3], [2.05, 1.75, 26.63], [4.08, 7.95, 27.4], [2.02, 4.3, 27.49], [0.01, 0.32, 27.76], [4.07, 4.31, 29.36], [4.08, 1.7, 30.15], [2.04, 1.95, 31.79], [2.03, 4.86, 31.64], [1.99, 3.94, 44.44], [1.99, 1.88, 44.68], [4.04, 3.93, 42.63], [2.0, 3.93, 42.53], [1.99, 3.94, 40.49], [4.03, 3.94, 40.49], [3.92, 3.8, 38.56], [1.93, 3.99, 38.45], [1.95, 4.05, 36.33], [4.0, 3.87, 36.45], [4.05, 4.07, 34.54], [2.0, 3.93, 34.34], [1.99, 8.06, 44.44], [1.99, 6.0, 44.68], [4.04, 8.06, 42.63], [2.0, 8.06, 42.53], [1.99, 8.06, 40.49], [4.03, 8.06, 40.49], [0.04, 7.94, 38.57], [2.04, 8.13, 38.43], [2.07, 8.15, 36.32], [4.09, 8.0, 36.44], [4.02, 8.14, 34.52], [2.0, 8.07, 34.28], [4.03, 6.0, 44.44], [4.04, 3.94, 44.68], [2.0, 5.99, 42.63], [4.04, 6.0, 42.53], [4.03, 6.0, 40.49], [1.99, 6.0, 40.49], [1.88, 6.13, 38.56], [3.98, 5.93, 38.44], [4.06, 5.89, 36.32], [2.0, 6.06, 36.44], [1.98, 5.96, 34.49], [4.03, 6.05, 34.29], [1.99, 12.18, 44.44], [1.99, 10.12, 44.68], [4.04, 12.18, 42.63], [2.0, 12.18, 42.53], [1.99, 12.18, 40.49], [4.03, 12.18, 40.49], [0.1, 12.05, 38.58], [2.09, 12.24, 38.43], [2.07, 12.3, 36.32], [0.0, 12.12, 36.44], [4.03, 12.14, 34.53], [2.01, 12.12, 34.29], [4.03, 10.12, 44.44], [4.04, 8.06, 44.68], [2.0, 10.12, 42.63], [4.04, 10.12, 42.53], [4.03, 10.12, 40.49], [1.99, 10.12, 40.49], [1.95, 10.24, 38.57], [4.02, 10.05, 38.43], [4.0, 10.02, 36.33], [1.98, 10.17, 36.44], [2.04, 10.06, 34.52], [4.06, 10.12, 34.26], [4.03, 1.87, 44.44], [4.04, 12.19, 44.68], [2.0, 1.87, 42.63], [4.04, 1.87, 42.53], [4.03, 1.87, 40.49], [1.99, 1.87, 40.49], [2.12, 1.99, 38.52], [0.03, 1.8, 38.44], [3.98, 1.76, 36.31], [1.98, 1.93, 36.42], [2.07, 1.7, 34.41], [4.06, 1.84, 34.35]], "relaxed_positions_A": [[4.08, 11.02, 6.88], [4.08, 8.15, 6.52], [2.04, 7.89, 8.15], [2.04, 10.44, 9.19], [2.05, 6.51, 10.56], [4.08, 10.43, 11.02], [2.05, 1.74, 11.04], [0.01, 7.88, 11.81], [2.04, 4.15, 12.09], [0.01, 0.52, 12.34], [0.0, 4.32, 13.85], [2.04, 7.49, 14.2], [2.04, 10.44, 14.21], [0.0, 1.78, 14.81], [0.0, 10.59, 15.88], [2.04, 1.93, 16.48], [2.04, 4.88, 16.49], [0.0, 8.05, 16.84], [0.0, 12.06, 18.23], [2.04, 8.18, 18.6], [0.0, 4.46, 18.87], [2.04, 10.65, 19.54], [0.0, 1.99, 19.81], [2.04, 5.87, 20.18], [2.04, 1.87, 21.57], [0.0, 11.07, 21.92], [0.0, 8.11, 21.93], [2.04, 4.41, 22.53], [2.04, 7.97, 23.6], [0.0, 4.26, 24.2], [0.0, 1.3, 24.21], [2.04, 10.51, 24.57], [2.04, 6.72, 26.09], [4.09, 10.32, 26.3], [2.04, 1.78, 26.6], [4.09, 7.97, 27.4], [2.04, 4.32, 27.52], [0.0, 0.35, 27.76], [4.08, 4.33, 29.31], [4.09, 1.76, 30.14], [2.05, 1.97, 31.8], [1.98, 4.78, 31.92], [2.03, 4.06, 44.45], [2.03, 2.0, 44.7], [4.08, 4.06, 42.65], [2.04, 4.06, 42.54], [2.03, 4.06, 40.51], [4.07, 4.06, 40.51], [3.94, 3.89, 38.55], [1.95, 4.12, 38.47], [1.92, 4.18, 36.37], [3.99, 3.99, 36.47], [4.08, 4.26, 34.56], [2.02, 4.1, 34.39], [2.03, 8.18, 44.45], [2.03, 6.12, 44.7], [4.08, 8.18, 42.65], [2.04, 8.18, 42.54], [2.03, 8.18, 40.51], [4.07, 8.18, 40.51], [0.03, 8.1, 38.56], [2.05, 8.24, 38.46], [2.03, 8.23, 36.36], [4.08, 8.12, 36.44], [4.07, 8.23, 34.54], [2.03, 8.26, 34.24], [4.07, 6.12, 44.45], [4.08, 4.06, 44.7], [2.03, 6.12, 42.65], [4.08, 6.12, 42.54], [4.07, 6.12, 40.51], [2.03, 6.12, 40.51], [1.96, 6.21, 38.52], [4.03, 6.06, 38.46], [4.18, 5.99, 36.38], [2.1, 6.19, 36.44], [2.02, 6.32, 34.51], [4.07, 6.22, 34.31], [2.03, 12.31, 44.45], [2.03, 10.25, 44.7], [4.08, 12.3, 42.65], [2.04, 12.3, 42.54], [2.03, 12.31, 40.51], [4.07, 12.31, 40.51], [0.07, 12.19, 38.54], [2.09, 12.36, 38.45], [2.11, 12.46, 36.35], [0.04, 12.25, 36.44], [4.06, 12.16, 34.55], [2.03, 12.2, 34.27], [4.07, 10.25, 44.45], [4.08, 8.19, 44.7], [2.03, 10.24, 42.65], [4.08, 10.24, 42.54], [4.07, 10.25, 40.51], [2.03, 10.25, 40.51], [1.95, 10.35, 38.57], [4.03, 10.18, 38.45], [4.07, 10.18, 36.37], [2.04, 10.29, 36.44], [2.05, 10.24, 34.54], [4.08, 10.21, 34.25], [4.07, 2.0, 44.45], [4.08, 12.31, 44.7], [2.03, 1.99, 42.65], [4.08, 1.99, 42.54], [4.07, 2.0, 40.51], [2.03, 2.0, 40.51], [2.17, 2.12, 38.52], [0.07, 1.91, 38.48], [3.99, 1.93, 36.36], [1.99, 2.09, 36.45], [2.08, 1.76, 34.48], [4.08, 1.95, 34.4]], "largest_force_eV_per_A": 0.073}, "run_times": ["structure search with the learned potential PET-MAD and D3 (114 atoms): 172 s on 16 vCPUs (AMD EPYC).", "r²SCAN+rVV10 potentials and edges of a bulk crystal in our DFT code (28 atoms): 11 s on 16 vCPUs (AMD EPYC).", "HSE06 band edges of a bulk crystal in our DFT code (28 atoms): 13 s on 60 vCPUs (AMD EPYC).", "r²SCAN+rVV10 relaxation of a slab in our DFT code, 4 runs (42 to 114 atoms): 50 to 1,238 s each on 16 vCPUs (AMD EPYC, Intel Xeon).", "r²SCAN+rVV10 single point of a slab in our DFT code (114 atoms): 203 s on 60 vCPUs (Intel Xeon).", "r²SCAN+rVV10 single point of a slab in our DFT code, 2 runs (42 to 72 atoms): 71 to 101 s each on 16 vCPUs (AMD EPYC, Intel Xeon)."]}